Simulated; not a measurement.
{"property": "ideal tensile strength", "host": "Pd2Si", "host_structure": "Fe2P-type", "load": "tension along [2 -1 -1 0]", "series": ["Ideal strengths of Fe2P-type Pd2Si", "The ideal strength of Fe2P-type crystals in tension along [2 -1 -1 0]"], "definition": "The crystal is stretched along [2 -1 -1 0], which is z, with its atoms and the other five stresses relaxed. The x axis is along [0 0 0 1]. The ideal strength is the first peak of the true stress against the engineering strain, along a path that keeps the cell's periodicity and the symmetry that the load leaves. It is an upper bound for a crystal with no defects, and real ones usually fail far below it.", "method": "r²SCAN, PBEsol and RPBE each relaxed the crystal and followed its own path, in VASP 6.6.1 (a patched build), in a cell of 9 atoms with 1,024 k-points and Methfessel–Paxton smearing of 0.2 eV. All values are from plane waves to 600 eV and the PAW datasets Pd_sv_GW and Si. Stresses were corrected for the basis's Pulay stress. An optimiser of ours relaxed whatever the load's symmetry leaves free, until what was left should change the stress by about 1% or 0.02 GPa, though a point, even the peak, can be some 6% high where the crystal is about to give way. The highest point was then nudged, within that symmetry, and relaxed again more tightly. A fall of under 2% or 0.12 GPa isn't counted as a peak. The peak is the highest calculated point, so its strain can be off by half a step, and its stress can be about 2% low. The runs had no spin, and at the highest stress a start from parallel moments found no lower state. r²SCAN's path was tested near its highest stress, and further back if it was unstable there. The test took the phonons by finite displacements (Phonopy), at the 2 wavevectors of a supercell of 18 atoms with 192 k-points, and long waves in every direction from the elastic constants under that stress. It misses instabilities at other wavevectors, and any that has healed by that strain. Wavevectors are in the conventional cell's reciprocal vectors. There is no spin–orbit coupling, zero-point motion or temperature.", "known_errors": "On the cases calculated so far, the main method missed its check against published measurements, most of them taken from abstracts or at second hand: the limit in tension should be at least the strength of the best whiskers, nanowires and sheets, and was 2.4 times that at the median of 31 axes. But it was over 10% below in 5, mostly fcc metals along [1 1 0], whose measurements are themselves doubtful. Over all, the order was right in 84% of the pairs whose measurements differ by over 30%. In a sample of cases, a finer k-mesh with less smearing moved most peaks by under 1%, but several metals' by up to 7%. Where a curve pauses, the mesh can also decide whether that pause counts as the first peak, and so change the value severalfold. Single points in a second code, our DFT code, on the same structures gave most peak stresses within 2%, and all over 1 GPa within 6%. A metal's first slope is less certain than its peak. ", "peak_stress_GPa": {"r2SCAN": 7.29, "PBEsol": 6.94, "RPBE": 5.98}, "agreement": "The methods span 1.31 GPa, or 19% of their mean size.", "strain_at_the_peak_percent": {"r2SCAN": 14.3, "PBEsol": 12.5, "RPBE": 13.8}, "how_the_path_ends": {"r2SCAN, PBEsol and RPBE": "The stress passes through a smooth peak."}, "earlier_instability": "In r²SCAN no tested phonon or long wave is clearly unstable at a strain of 13.8%, where the stress is 100% of its highest.", "peak_stress_over_modulus_under_this_load_r2SCAN": 0.072, "unstrained_crystal": {"space_group": "P-62m (189)", "conventional_cell_to_which_the_indices_refer": {"r2SCAN": {"a_ang": 6.476, "c_ang": 3.498, "gamma": 120.0}, "PBEsol": {"a_ang": 6.469, "c_ang": 3.449, "gamma": 120.0}, "RPBE": {"a_ang": 6.57, "c_ang": 3.543, "gamma": 120.0}}, "modulus_under_this_load_from_the_elastic_constants_r2SCAN_GPa": 101, "the_same_from_a_parabola_through_the_path's_first_three_points_r2SCAN_GPa": 105, "structure_r2SCAN": {"cell_ang": [[0.0, 0.0, 6.476], [0.0, -5.609, -3.238], [3.498, 0.0, 0.0]], "atoms_ang": ["Pd 0.000 0.000 1.715", "Pd 0.000 -1.485 -0.858", "Pd 0.000 -4.123 2.381", "Pd 1.749 0.000 3.929", "Pd 1.749 -3.402 -1.964", "Pd 1.749 -2.206 1.274", "Si 0.000 -3.739 0.000", "Si 0.000 -1.870 3.238", "Si 1.749 0.000 0.000"]}}, "path_r2SCAN": {"columns": ["strain_percent", "stress_GPa", "energy_meV_per_atom", "volume_change_percent", "strain_along_x_percent", "strain_along_y_percent", "the_Pd–Si_bond_that_stretches_most_ang"], "rows": ["0.0 | 0.0 | 0.0 | 0.0 | 0.0 | 0.0 | 2.548", "1.0 | 0.98 | 0.4 | 0.1 | -0.5 | -0.3 | 2.577", "2.5 | 2.18 | 2.5 | 0.4 | -1.1 | -1.0 | 2.625", "5.0 | 3.77 | 8.9 | 0.9 | -1.9 | -2.0 | 2.707", "7.5 | 4.95 | 18.2 | 1.4 | -2.9 | -2.8 | 2.787", "10.0 | 5.91 | 29.4 | 2.0 | -4.2 | -3.3 | 2.869", "12.5 | 6.95 | 42.5 | 2.5 | -5.4 | -3.7 | 2.952", "13.8 | 7.26 | 49.6 | 2.7 | -6.2 | -3.8 | 2.997", "14.3 | 7.29 | 52.8 | 2.7 | -6.6 | -3.8 | 3.018", "15.0 | 7.24 | 56.8 | 2.7 | -7.3 | -3.7 | 3.042", "17.5 | 6.71 | 70.4 | 2.6 | -9.7 | -3.4 | 3.151"]}, "tests_of_stability_r2SCAN": {"columns": ["strain_percent", "lowest_phonon", "stiffness_of_the_softest_long_wave_GPa"], "rows": ["13.8 | 0.88 THz at Γ | 3.9"]}, "path_PBEsol_strain_percent_and_stress_GPa": "0.0 0.0; 1.0 1.11; 2.5 2.53; 5.0 4.26; 7.5 5.48; 10.0 6.52; 11.2 6.77; 12.5 6.94; 15.0 6.82; 17.5 6.69", "path_RPBE_strain_percent_and_stress_GPa": "0.0 -0.01; 1.0 0.84; 2.5 1.87; 5.0 3.19; 7.5 4.19; 10.0 5.01; 12.5 5.79; 13.8 5.98; 15.0 5.9; 17.5 5.49", "at_the_highest_stress_r2SCAN": {"space_group": "Amm2 (38)", "stresses_xx_yy_zz_yz_xz_xy_GPa_tension_positive": [-0.01, -0.02, 7.29, 0.0, 0.0, 0.0], "bonds_in_the_cell_with_their_lengths_unstrained_and_here_ang": ["1 Pd–Si: 2.55 to 3.02", "4 Pd–Si: 2.65 to 3.05", "2 Pd–Si: 2.41 to 2.68", "2 Pd–Si: 2.45 to 2.58", "2 Pd–Pd: 2.82 to 2.89", "4 Pd–Pd: 2.85 to 2.91", "4 Pd–Pd: 2.85 to 2.88", "5 more sets", "2 Pd–Si: 2.55 to 2.47", "4 Pd–Si: 2.65 to 2.52", "4 Pd–Si: 2.65 to 2.46"], "structure": {"cell_ang": [[0.0, 0.0, 7.402], [0.0, -5.398, -3.701], [3.265, 0.0, 0.0]], "atoms_ang": ["Pd 0.000 0.000 2.122", "Pd 0.000 -1.456 -0.974", "Pd 0.000 -3.942 2.727", "Pd 1.633 0.000 4.508", "Pd 1.633 -3.193 -2.469", "Pd 1.633 -2.205 1.232", "Si 0.000 -3.626 0.066", "Si 0.000 -1.771 3.767", "Si 1.633 0.000 0.124"]}}, "run_times": ["r²SCAN relaxation of the crystal, in VASP (9 atoms): 1,000 s on 32 vCPUs (Intel Xeon).", "r²SCAN relaxations along the path, in VASP, 4 runs (9 atoms): 1,238 to 1,497 s each on 32 vCPUs (AMD EPYC, Intel Xeon).", "r²SCAN single point at the peak, and a trial of moments, in VASP (9 atoms): 686 s on 32 vCPUs (AMD EPYC).", "r²SCAN phonons and stiffness of the unstrained crystal, in VASP (18 atoms): 6,160 s on 32 vCPUs (Intel Xeon).", "r²SCAN phonons and stiffness of the strained crystal, in VASP (18 atoms): 14,133 s on 32 vCPUs (AMD EPYC).", "PBEsol relaxation of the crystal, in VASP (9 atoms): 228 s on 32 vCPUs (Intel Xeon).", "PBEsol relaxations along the path, in VASP, 2 runs (9 atoms): 1,024 to 1,293 s each on 32 vCPUs (AMD EPYC).", "RPBE relaxation of the crystal, in VASP (9 atoms): 246 s on 32 vCPUs (Intel Xeon).", "RPBE relaxations along the path, in VASP, 3 runs (9 atoms): 354 to 1,440 s each on 32 vCPUs (AMD EPYC, Intel Xeon)."]}